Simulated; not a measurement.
{"formula": "Ca3In2Ge3", "space_group": "Cmcm", "property": "Bader charges", "method": {"name": "r²SCAN, with Bader's analysis of the density", "program": "our DFT code", "known_error": "In our tests on over 100 crystals, our DFT code's and VASP's mean charges of an element differed by 0.01 e in the median, and by about 0.3 e at most, in perchlorates, where our DFT code's match a calculation with all the electrons."}, "notes": ["Sites are numbered by element in the order of the structure's list, and are given only where an element's atoms differ by 0.05 e or more.", "A Bader charge is not an oxidation state: in a salt it's usually smaller, and in an alloy it also counts how the atoms share the space.", "Our own script averages the atoms' charges, and gives any maximum of the density on a bond between two like atoms of a non-metal or metalloid to those atoms.", "Electrons between the atoms, as in an electride, count as an atom's unless the density has a maximum there."], "structure": {"cell": {"a": 4.431, "b": 11.889, "c": 15.048}, "sites": [["Ca", "4c", 0, 0.1647, 0.25], ["Ca", "8f", 0, 0.4429, 0.1156], ["In", "8f", 0, 0.2571, 0.5952], ["Ge", "4c", 0, 0.8768, 0.25], ["Ge", "8f", 0, 0.1129, 0.0508]], "relaxed_in": "r²SCAN", "starting_structure": "a guess, made by putting other elements into a known structure and scaling its cell"}, "values": {"mean_charges_e": {"Ca": 1.36, "In": -0.13, "Ge": -1.27}, "charges_of_unlike_sites_e": {"Ge1": -1.59, "Ge2": -1.11}, "mean_basin_volumes_Å3": {"Ca": 15.5, "In": 27.1, "Ge": 32.5}}, "ground_state": {"method": "r²SCAN", "program": "our DFT code", "energy_above_hull_meV_per_atom": 92, "magnetic_order": "none"}, "run_times": {"this_property": ["Our DFT code, r²SCAN single point with Bader charges (16 atoms, 288 k-points): 50 s on 16 vCPUs (Intel Xeon)."]}}